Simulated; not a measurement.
{"series": "Adsorption of compounds of Ga on Si(100)-(2×1), with one OH and one H on each dimer, and every OH on the same side of the row", "what_changes": "the ligands", "about": "These values are gathered from the members' own records, and the series may have further members that aren't given here. A pair of members is compared in the methods that have both. The methods disagree on it if two put it in opposite orders, each by more than any stated margin, and it's otherwise too close to tell if one is within that margin. Signs are counted likewise. A percentage is null where the mean size is within the margin. Agreement between methods doesn't show that they're right.", "quantities": [{"quantity": "adsorption energy, in eV", "methods_and_checks": ["Plane-wave PAW DFT, with one adsorbate in a periodic slab's cell. A learned potential proposed the poses, r²SCAN+rVV10 relaxed the best, and the other functionals took its lowest structure, which they relaxed again on metals and left as it was elsewhere, so another form may be lower in them. Each value is for the lowest structure found in which the adsorbate stays whole, counted from the clean slab and the free adsorbate, and is negative for binding. A member that reacted in every start, or in effect in its lowest structure, is missing. Reactions weren't searched for and no barrier was calculated, so a member with no remark on a lower product may be only metastable too. Members can also differ in their cell, as each one's coverage shows, and unlike surfaces in their slab's thickness and in how fully they're ended."], "members": [{"member": "GaCl3", "note": "0.8 per nm²; Ga bonded to the surface's O at 1.95 Å, hydrogen-bonded; counted from a metastable form of the clean slab; counted from the monomer, though its vapour can be largely dimers; its class is unchecked against measurements", "r²SCAN+rVV10": -1.54, "rev-vdW-DF2": -1.36, "RPBE-D3": -1.19, "HSE06-D3": -1.59, "ωB97M-V": -1.59}, {"member": "GaMe3", "note": "0.8 per nm²; Ga bonded to the surface's O at 2.15 Å; counted from a metastable form of the clean slab; its class is unchecked against measurements", "r²SCAN+rVV10": -0.9, "rev-vdW-DF2": -0.75, "RPBE-D3": -0.66, "HSE06-D3": -0.89, "ωB97M-V": -0.93}, {"member": "GaEt3", "note": "0.8 per nm²; Ga bonded to the surface's O at 2.16 Å; counted from a metastable form of the clean slab; its class is unchecked against measurements", "r²SCAN+rVV10": -1.02, "rev-vdW-DF2": -0.89, "RPBE-D3": -0.79, "HSE06-D3": -1.04, "ωB97M-V": -1.09}], "agreement": {"margin": 0.05, "all methods": {"on_each_member's_sign": {"agree": 3, "disagree": 0}, "on_each_pair's_order": {"agree": 3, "disagree": 0}}, "rev-vdW-DF2 against r²SCAN+rVV10": {"on_each_member's_sign": {"agree": 3, "disagree": 0}, "on_each_pair's_order": {"agree": 3, "disagree": 0}, "mean_difference": 0.153, "mean_absolute_difference_as_percent_of_the_mean_size": 13.3, "mean_absolute_difference_in_changes_between_members_as_percent_of_their_mean_size": 7.8}, "RPBE-D3 against r²SCAN+rVV10": {"on_each_member's_sign": {"agree": 3, "disagree": 0}, "on_each_pair's_order": {"agree": 3, "disagree": 0}, "mean_difference": 0.273, "mean_absolute_difference_as_percent_of_the_mean_size": 23.7, "mean_absolute_difference_in_changes_between_members_as_percent_of_their_mean_size": 18.8}, "HSE06-D3 against r²SCAN+rVV10": {"on_each_member's_sign": {"agree": 3, "disagree": 0}, "on_each_pair's_order": {"agree": 3, "disagree": 0}, "mean_difference": -0.02, "mean_absolute_difference_as_percent_of_the_mean_size": 2.3, "mean_absolute_difference_in_changes_between_members_as_percent_of_their_mean_size": 9.4}, "ωB97M-V against r²SCAN+rVV10": {"on_each_member's_sign": {"agree": 3, "disagree": 0}, "on_each_pair's_order": {"agree": 3, "disagree": 0}, "mean_difference": -0.05, "mean_absolute_difference_as_percent_of_the_mean_size": 4.3, "mean_absolute_difference_in_changes_between_members_as_percent_of_their_mean_size": 6.3}}}]}